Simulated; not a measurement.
{"formula": "NaCmSiO4", "space_group": "Pnma", "property": "magnetic ground state among collinear orders", "method": {"name": "r²SCAN", "program": "dft", "known_error": "On compounds of Ce, Yb and the actinides in our tests, it told rightly whether a magnet has a net moment or is an antiferromagnet in 29 of 41, and gave moments to 30 of 43 that have no magnetic order."}, "notes": ["The moments are spins alone, and a site's is that within a sphere whose radius is about 0.4 of its atom's shortest bond.", "The values with spin–orbit coupling rest on a further run, with no atom moved and the spins started along c. All the others leave it out.", "Nearly all the compounds of Cm from which the hull is built are copies of like elements' compounds, so a missing competing phase is likelier than usual.", "The gap in r²SCAN is typically 20 to 30% too narrow, by our tests.", "With spin–orbit coupling a gap in r²SCAN is usually too narrow, so it needn't be nearer the real one than the gap without."], "caution": "Some of these results are doubtful; see the notes after them.", "values": {"magnetic_order": "antiferromagnetic", "kind_of_order_is_decided_in_this_method": true, "net_moment_μB_per_formula_unit": 0.0, "site_moments_μB": {"Cm": [6.36, -6.36]}, "with_spin_orbit": {"sizes_of_spin_moments_μB": {"Cm": 6.18}}, "without_it_on_the_same_k_points": {"sizes_of_spin_moments_μB": {"Cm": 6.36}}, "list_of_orders": [{"order": "the ground state's order (spins opposed in all of the Cm–Cm pairs at 4.27 Å, all at 5.97 Å and none at 6.22 Å)", "energy_meV_per_magnetic_atom": -3.1}, {"order": "spins opposed in all of the Cm–Cm pairs at 4.27 Å, none at 5.97 Å and all at 6.22 Å", "energy_meV_per_magnetic_atom": -3.1}, {"order": "spins opposed in half of the Cm–Cm pairs at 4.27 Å, half at 5.97 Å and all at 6.22 Å", "energy_meV_per_magnetic_atom": -1.8}, {"order": "spins opposed in half of the Cm–Cm pairs at 4.27 Å, all at 5.97 Å and half at 6.22 Å", "energy_meV_per_magnetic_atom": -1.8}, {"order": "parallel spins", "energy_meV_per_magnetic_atom": 0}]}, "structure": {"cell": {"a": 11.397, "b": 6.615, "c": 5.184}, "sites": [["Na", "4a", 0, 0, 0], ["Cm", "4c", 0.2179, 0.25, 0.4912], ["Si", "4c", 0.4032, 0.25, 0.9298], ["O", "4c", 0.0363, 0.25, 0.682], ["O", "4c", 0.393, 0.25, 0.2401], ["O", "8d", 0.1672, 0.557, 0.2952]], "relaxed_in": "r²SCAN", "starting_structure": "a guess, made by putting other elements into another crystal's structure, with its cell estimated from like compounds, by learned potentials and a fit to DFT's volumes"}, "ground_state": {"method": "r²SCAN", "program": "dft", "energy_above_hull_meV_per_atom": 6}, "notes_on_the_results": {"notes": ["By their coarse meshes of k-points, the list's energies can be several meV off.", "The crystal lies 6 meV per atom above another structure of this formula, one built by analogy with a form of NaNdSiO₄, in space group Pna2_1.", "Spins are opposed in all of the Cm–Cm pairs at 4.27 Å and in none at 5.18 Å. The spins form alternating (010) layers, 3.3 Å apart.", "This is the lowest state found from 13 collinear starts. The list's distances and energies, per Cm, are from rougher runs with fewer k-points, on the structure relaxed from parallel spins. With the full k-points, and relaxed only where that promised a gain, this state lies 3.1 meV per Cm below parallel spins. Relaxing this order promised next to no gain, so its structure is the one to which the parallel start relaxed. The list leaves out further states, from −1.8 up."]}}